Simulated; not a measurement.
{"material": "P-31m BaSb₂O₆(11-20) on I-42m Cu₂ZnSiTe₄(001)", "family": "junctions of semiconductors and insulators", "design": {"substrate": "Cu2ZnSiTe4", "film": "BaSb2O6", "fit": 1}, "method": "One abrupt interface between two stoichiometric slabs in vacuum, at 0 K, with the film strained to the substrate. Indices are on the axes of each space group's standard setting. Each crystal was relaxed beforehand in r²SCAN+rVV10 in VASP. The learned potential PET-MAD ranked its faces and endings, and with D3 chose the arrangement, and but for magnetic metals and some other magnets set the film's thinning and inner displacements and each slab's far face, which DFT holds as they are. r²SCAN+rVV10 in our DFT code (PAW, 480 eV, dipole correction) relaxed up to 6 Å on each side of the interface, and the same atoms of each slab alone, for up to three pairs of endings. The values are those of the pair with the highest work of separation less the cost of its two cuts, which is the potential's less what the bare slabs gain in DFT. Band edges are those of the unstrained bulk crystals in HSE06, plus any spin–orbit shift from r²SCAN in VASP, lined up by the atoms' potentials in each slab's middle, and followed to the interface along any field there.", "check_against_measurements": {"summary": "The valence offsets were compared with published measurements on 103 pairs, whatever face was measured, and the conduction offsets on 40, many of them derived from measured gaps. They were 0.91 and 0.93 eV off (root mean square). Half of the valence offsets were within 0.38 eV, but 19 missed by over 1 eV, and the worst by 3.9 eV. Sorted afterwards, those with a face that is said to be made neutral by a partly filled plane, or with a warning of a field, did no better than predicting no change, and those with a gap of over 6 eV were about 1.2 eV off. The work and the dipole are unchecked. About a fifth of the library was added after this comparison: most of its magnets, ordered alloys and semimetals, every crystal of over 24 atoms, and those with Pr, Nd or a noble gas.", "properties": {"valence offset": {"bar": "missed, with a mean error in a change of 0.92 eV, against a bar of 0.35 and 1.76 for predicting no change", "least_change_taken_as_resolved": "0.95 eV"}, "conduction offset": {"bar": "missed, with a mean error in a change of 0.70 eV, against a bar of 0.35 and 1.42 for predicting no change", "least_change_taken_as_resolved": "0.95 eV"}}}, "warnings": ["Nothing tests how far the two crystals would react in time, or whether this interface could be grown. Other faces, endings or oxygen contents can give very different values."], "caution": "Some of these results are doubtful; see the notes after them.", "substrate": {"formula": "Cu2ZnSiTe4", "space_group": "I-42m", "lattice_lengths_A": [5.952, 5.952, 11.845], "face": "(001)", "cells_in_the_ending": 1, "outer_planes_before_relaxing": "Cu, Te₂ at 1.4 Å, ZnSi at 3.0 Å (the cut goes through a plane of Cu₂, and leaves it partly filled, with Cu)", "on_the_relaxed_bare_face": "each element's outermost atom lies at a depth of 0.0 Å for Cu, 0.2 Å for Te, 1.7 Å for Zn and 1.8 Å for Si", "hse06_gap_eV": 0.88, "r2scan_rvv10_gap_without_spin_orbit_coupling_eV": 0.5, "spin_orbit_coupling_included": true, "bare_ionisation_energy_eV": 4.71, "bare_electron_affinity_eV": 3.83}, "film": {"formula": "BaSb2O6", "space_group": "P-31m", "lattice_lengths_A": [5.313, 5.313, 5.758], "face": "(11-20)", "cells_in_the_ending": 1, "outer_planes_before_relaxing": "O₂, O at 0.4 Å, BaSb₂ at 1.0 Å, O at 1.6 Å", "on_the_relaxed_bare_face": "each element's outermost atom lies at a depth of 0.0 Å for O, 1.1 Å for Ba and 1.1 Å for Sb", "note": "The lattice lengths are the unstrained crystal's, and the bare levels the strained film's.", "hse06_gap_eV": 4.87, "r2scan_rvv10_gap_without_spin_orbit_coupling_eV": 3.77, "spin_orbit_coupling_included": true, "bare_ionisation_energy_eV": 8.61, "bare_electron_affinity_eV": 3.75}, "fit": "2 cells of BaSb₂O₆(11-20) on 3 of Cu₂ZnSiTe₄(001), with [0001] along [100], in 106.3 Å² and 222 atoms; the film is strained by +3.4% and −3.0% in the plane and +0.6% along its normal", "values": {"valence_offset_eV": -3.94, "conduction_offset_eV": 0.05, "work_of_separation_J_per_m2": 0.52, "shortest_distance_across_A": 1.92, "interface_dipole_eV": -0.04, "alignment": "between types I and II, as the two conduction edges are nearly level"}, "standard_errors": {}, "definitions": {"valence_offset_eV": "The film's valence edge less the substrate's.", "conduction_offset_eV": "The film's conduction edge less the substrate's.", "work_of_separation_J_per_m2": "The energy to part the interface into two relaxed slabs, with the film still strained.", "shortest_distance_across_A": "The shortest distance between an atom of the substrate and one of the film.", "interface_dipole_eV": "How far joining raises the film's levels against the substrate's, from where a common vacuum level puts them."}, "search": ["the learned potential PET-MAD, with D3's dispersion, relaxed 32 placings, and has a work of separation of 0.59 J/m² for this one", "Cu₂ZnSiTe₄ ends, before relaxing and in one cell of its face, in Cu, Te₂ at 1.4 Å, ZnSi at 3.0 Å (the cut goes through a plane of Cu₂, and leaves it partly filled, with Cu)", "BaSb₂O₆ ends, before relaxing and in one cell of its face, in O₂, O at 0.4 Å, BaSb₂ at 1.0 Å, O at 1.6 Å"], "other_endings": [], "bonding": "shortest distance across 1.92 Å (O–Cu, the film's atom first); contacts within 1.17 times their covalent radii and 0.7 Å of both atoms' shortest: O–Cu 2.8 per nm² at 1.92–2.15 Å, Ba–Te 0.9 per nm² at 3.70 Å", "structure": {"cell_A": [[5.952, 0.0, 0.0], [0.0, 17.856, 0.0], [0.0, 0.0, 56.0]], "symbols": "Cu Te Te Zn Si Te Te Cu Cu Te Te Zn Si Te Te Cu Cu Te Te Zn Si Te Te Cu Cu Te Te Zn Si Te Te Cu Cu Te Te Zn Si Te Te Cu Cu Te Te Zn Si Te Te Cu Cu Te Te Zn Si Te Te Cu Cu Te Te Zn Si Te Te Cu Cu Te Te Zn Si Te Te Cu Cu Te Te Zn Si Te Te Cu Cu Te Te Zn Si Te Te Cu Cu Te Te Zn Si Te Te Cu O O O Ba Sb Sb O O O O O O Ba Sb Sb O O O O O O Ba Sb Sb O O O O O O Ba Sb Sb O O O O O O Ba Sb Sb O O O O O O Ba Sb Sb O O O O O O Ba Sb Sb O O O O O O Ba Sb Sb O O O O O O Ba Sb Sb O O O O O O Ba Sb Sb O O O O O O Ba Sb Sb O O O O O O Ba Sb Sb O O O O O O Ba Sb Sb O O O O O O Ba Sb Sb O O O", "substrate_atoms": 96, "positions_from_the_learned_potential_A": [[2.96, 5.99, 7.15], [1.22, 4.36, 7.29], [4.75, 1.61, 7.29], [2.97, 2.97, 8.79], [5.95, 5.95, 8.86], [4.49, 4.51, 10.39], [1.46, 1.44, 10.39], [5.95, 2.98, 11.82], [2.98, 5.95, 11.82], [4.42, 1.54, 13.24], [1.54, 4.42, 13.24], [5.95, 5.95, 14.78], [2.98, 2.98, 14.78], [1.54, 1.54, 16.31], [4.42, 4.42, 16.31], [2.98, 5.95, 17.74], [5.95, 2.98, 17.74], [1.44, 4.51, 19.16], [4.51, 1.44, 19.16], [2.98, 2.98, 20.7], [5.95, 5.95, 20.7], [4.51, 4.51, 22.24], [1.44, 1.44, 22.24], [5.95, 2.98, 23.66], [2.98, 5.95, 23.66], [4.44, 1.53, 25.09], [1.51, 4.42, 25.1], [5.92, 17.8, 26.69], [2.97, 2.96, 26.61], [1.69, 1.39, 28.13], [4.23, 4.56, 28.12], [5.92, 3.03, 28.92], [2.96, 11.94, 7.15], [1.22, 10.31, 7.29], [4.75, 7.56, 7.29], [2.97, 8.92, 8.79], [5.95, 11.9, 8.86], [4.49, 10.47, 10.39], [1.46, 7.39, 10.39], [5.95, 8.93, 11.82], [2.98, 11.9, 11.82], [4.42, 7.49, 13.24], [1.54, 10.37, 13.24], [5.95, 11.9, 14.78], [2.98, 8.93, 14.78], [1.54, 7.49, 16.31], [4.42, 10.37, 16.31], [2.98, 11.9, 17.74], [5.95, 8.93, 17.74], [1.44, 10.46, 19.16], [4.51, 7.39, 19.16], [2.98, 8.93, 20.7], [5.95, 11.9, 20.7], [4.51, 10.46, 22.24], [1.44, 7.39, 22.24], [5.95, 8.93, 23.66], [2.98, 11.9, 23.66], [4.42, 7.5, 25.1], [1.52, 10.37, 25.08], [0.01, 5.99, 26.69], [2.97, 8.96, 26.64], [1.67, 7.41, 28.2], [4.25, 10.5, 28.18], [5.83, 8.87, 29.12], [2.96, 0.04, 7.15], [1.22, 16.26, 7.29], [4.75, 13.51, 7.29], [2.97, 14.87, 8.79], [5.95, 17.86, 8.86], [4.49, 16.42, 10.39], [1.46, 13.34, 10.39], [5.95, 14.88, 11.82], [2.98, 17.86, 11.82], [4.42, 13.44, 13.24], [1.54, 16.32, 13.24], [5.95, 17.86, 14.78], [2.98, 14.88, 14.78], [1.54, 13.44, 16.31], [4.42, 16.32, 16.31], [2.98, 17.86, 17.74], [5.95, 14.88, 17.74], [1.44, 16.42, 19.16], [4.51, 13.34, 19.16], [2.98, 14.88, 20.7], [5.95, 17.86, 20.7], [4.51, 16.42, 22.24], [1.44, 13.34, 22.24], [5.95, 14.88, 23.66], [2.98, 17.86, 23.66], [4.46, 13.42, 25.07], [1.52, 16.31, 25.08], [0.01, 11.89, 26.7], [2.98, 14.85, 26.59], [1.76, 13.28, 28.14], [4.19, 16.42, 28.17], [0.1, 14.97, 28.82], [2.54, 11.71, 48.85], [2.55, 6.04, 48.84], [3.08, 8.88, 48.08], [4.25, 4.4, 47.76], [1.84, 7.36, 47.76], [1.84, 10.39, 47.76], [0.54, 8.87, 47.77], [0.39, 6.29, 46.79], [0.38, 11.45, 46.79], [2.68, 7.17, 45.98], [2.68, 10.59, 45.99], [2.52, 4.41, 45.74], [4.59, 8.88, 45.37], [1.4, 11.82, 45.09], [1.4, 5.93, 45.09], [0.22, 4.41, 44.56], [0.27, 10.57, 44.06], [0.26, 7.19, 44.06], [2.53, 11.65, 43.44], [2.53, 6.1, 43.44], [2.53, 8.88, 43.05], [4.37, 4.41, 42.41], [1.4, 7.37, 42.41], [1.4, 10.38, 42.41], [0.27, 8.88, 41.77], [0.27, 6.1, 41.38], [0.27, 11.66, 41.38], [2.53, 7.19, 40.77], [2.53, 10.56, 40.77], [2.53, 4.41, 40.38], [4.37, 8.88, 39.74], [1.4, 11.83, 39.74], [1.4, 5.92, 39.74], [0.27, 4.41, 39.1], [0.27, 10.56, 38.71], [0.27, 7.19, 38.71], [2.53, 11.65, 38.1], [2.53, 6.1, 38.1], [2.53, 8.88, 37.7], [4.37, 4.41, 37.07], [1.4, 7.37, 37.07], [1.4, 10.38, 37.07], [0.27, 8.88, 36.43], [0.32, 6.06, 36.01], [0.33, 11.69, 36.01], [2.54, 7.21, 35.4], [2.54, 10.53, 35.39], [2.66, 4.43, 34.87], [4.31, 8.87, 34.34], [1.45, 11.82, 34.36], [1.44, 5.93, 34.37], [0.34, 4.4, 33.72], [0.19, 10.59, 33.4], [0.2, 7.18, 33.41], [2.51, 11.49, 32.67], [2.48, 6.25, 32.66], [2.36, 8.86, 31.82], [4.5, 13.26, 31.75], [1.09, 7.32, 31.66], [1.11, 10.4, 31.68], [5.84, 8.87, 31.18], [0.24, 6.02, 30.63], [0.37, 11.68, 30.55], [2.54, 2.78, 48.85], [2.55, 14.97, 48.84], [3.08, 17.8, 48.08], [4.25, 13.33, 47.76], [1.84, 16.28, 47.76], [1.84, 1.47, 47.76], [0.54, 17.8, 47.77], [0.39, 15.22, 46.79], [0.38, 2.53, 46.79], [2.68, 16.1, 45.98], [2.68, 1.66, 45.99], [2.52, 13.34, 45.74], [4.59, 17.8, 45.37], [1.4, 2.89, 45.09], [1.4, 14.86, 45.09], [0.22, 13.34, 44.56], [0.27, 1.64, 44.06], [0.26, 16.11, 44.06], [2.53, 2.73, 43.44], [2.53, 15.03, 43.44], [2.53, 17.8, 43.05], [4.37, 13.34, 42.41], [1.4, 16.3, 42.41], [1.4, 1.45, 42.41], [0.27, 17.8, 41.77], [0.27, 15.02, 41.38], [0.27, 2.73, 41.38], [2.53, 16.12, 40.77], [2.53, 1.63, 40.77], [2.53, 13.34, 40.38], [4.37, 17.8, 39.74], [1.4, 2.91, 39.74], [1.4, 14.85, 39.74], [0.27, 13.34, 39.1], [0.27, 1.63, 38.71], [0.27, 16.12, 38.71], [2.53, 2.73, 38.1], [2.53, 15.03, 38.1], [2.53, 17.8, 37.7], [4.37, 13.34, 37.07], [1.4, 16.3, 37.07], [1.4, 1.45, 37.07], [0.27, 17.8, 36.43], [0.35, 14.97, 36.02], [0.34, 2.77, 36.01], [2.58, 16.12, 35.43], [2.57, 1.63, 35.42], [2.66, 13.31, 34.89], [4.32, 17.82, 34.33], [1.47, 2.9, 34.37], [1.48, 14.84, 34.39], [0.36, 13.35, 33.69], [0.3, 1.58, 33.44], [0.27, 16.15, 33.48], [2.53, 2.62, 32.66], [2.55, 15.15, 32.7], [2.47, 17.81, 31.92], [4.43, 4.49, 31.88], [1.18, 16.31, 31.76], [1.18, 1.48, 31.69], [0.04, 17.8, 31.12], [0.37, 14.94, 30.77], [0.22, 2.85, 30.82]], "relaxed_positions_A": [[2.96, 5.99, 7.15], [1.22, 4.36, 7.29], [4.75, 1.61, 7.29], [2.97, 2.97, 8.79], [5.95, 5.95, 8.86], [4.49, 4.51, 10.39], [1.46, 1.44, 10.39], [5.95, 2.98, 11.82], [2.98, 5.95, 11.82], [4.42, 1.54, 13.24], [1.54, 4.42, 13.24], [5.95, 5.95, 14.78], [2.98, 2.98, 14.78], [1.54, 1.54, 16.31], [4.42, 4.42, 16.31], [2.98, 5.95, 17.74], [5.95, 2.98, 17.74], [1.44, 4.51, 19.16], [4.51, 1.44, 19.16], [2.98, 2.98, 20.7], [5.95, 5.95, 20.7], [4.51, 4.51, 22.24], [1.44, 1.44, 22.24], [5.95, 2.98, 23.66], [2.98, 5.95, 23.66], [4.44, 1.52, 25.1], [1.51, 4.42, 25.1], [5.87, 17.75, 26.7], [2.98, 2.97, 26.61], [1.65, 1.42, 28.17], [4.21, 4.59, 28.14], [5.92, 3.07, 28.9], [2.96, 11.94, 7.15], [1.22, 10.31, 7.29], [4.75, 7.56, 7.29], [2.97, 8.92, 8.79], [5.95, 11.9, 8.86], [4.49, 10.47, 10.39], [1.46, 7.39, 10.39], [5.95, 8.93, 11.82], [2.98, 11.9, 11.82], [4.42, 7.49, 13.24], [1.54, 10.37, 13.24], [5.95, 11.9, 14.78], [2.98, 8.93, 14.78], [1.54, 7.49, 16.31], [4.42, 10.37, 16.31], [2.98, 11.9, 17.74], [5.95, 8.93, 17.74], [1.44, 10.46, 19.16], [4.51, 7.39, 19.16], [2.98, 8.93, 20.7], [5.95, 11.9, 20.7], [4.51, 10.46, 22.24], [1.44, 7.39, 22.24], [5.95, 8.93, 23.66], [2.98, 11.9, 23.66], [4.42, 7.51, 25.11], [1.51, 10.37, 25.08], [0.01, 5.99, 26.68], [2.97, 8.98, 26.64], [1.7, 7.41, 28.23], [4.24, 10.5, 28.22], [5.84, 8.86, 29.04], [2.96, 0.04, 7.15], [1.22, 16.26, 7.29], [4.75, 13.51, 7.29], [2.97, 14.87, 8.79], [5.95, 17.86, 8.86], [4.49, 16.42, 10.39], [1.46, 13.34, 10.39], [5.95, 14.88, 11.82], [2.98, 17.86, 11.82], [4.42, 13.44, 13.24], [1.54, 16.32, 13.24], [5.95, 17.86, 14.78], [2.98, 14.88, 14.78], [1.54, 13.44, 16.31], [4.42, 16.32, 16.31], [2.98, 17.86, 17.74], [5.95, 14.88, 17.74], [1.44, 16.42, 19.16], [4.51, 13.34, 19.16], [2.98, 14.88, 20.7], [5.95, 17.86, 20.7], [4.51, 16.42, 22.24], [1.44, 13.34, 22.24], [5.95, 14.88, 23.66], [2.98, 17.86, 23.66], [4.45, 13.43, 25.07], [1.5, 16.33, 25.08], [-0.02, 11.88, 26.67], [2.95, 14.85, 26.57], [1.72, 13.27, 28.12], [4.14, 16.39, 28.22], [0.07, 14.96, 28.76], [2.57, 11.71, 48.76], [2.58, 6.04, 48.76], [3.12, 8.88, 48.0], [4.29, 4.4, 47.67], [1.88, 7.36, 47.67], [1.87, 10.39, 47.67], [0.58, 8.87, 47.69], [0.42, 6.29, 46.7], [0.42, 11.45, 46.7], [2.71, 7.17, 45.9], [2.71, 10.59, 45.9], [2.55, 4.41, 45.65], [4.62, 8.88, 45.28], [1.43, 11.82, 45.01], [1.43, 5.93, 45.01], [0.25, 4.41, 44.47], [0.3, 10.57, 43.97], [0.3, 7.19, 43.97], [2.56, 11.65, 43.35], [2.56, 6.1, 43.35], [2.56, 8.88, 42.96], [4.41, 4.41, 42.32], [1.43, 7.37, 42.32], [1.43, 10.38, 42.32], [0.3, 8.88, 41.68], [0.3, 6.1, 41.29], [0.3, 11.66, 41.3], [2.56, 7.19, 40.68], [2.56, 10.56, 40.68], [2.56, 4.41, 40.29], [4.41, 8.88, 39.65], [1.43, 11.83, 39.65], [1.43, 5.92, 39.65], [0.3, 4.41, 39.01], [0.3, 10.56, 38.62], [0.3, 7.19, 38.62], [2.56, 11.65, 38.01], [2.56, 6.1, 38.01], [2.56, 8.88, 37.62], [4.41, 4.41, 36.98], [1.43, 7.37, 36.98], [1.43, 10.38, 36.98], [0.3, 8.88, 36.34], [0.37, 6.05, 35.96], [0.37, 11.71, 35.96], [2.57, 7.2, 35.33], [2.57, 10.54, 35.33], [2.68, 4.43, 34.81], [4.26, 8.87, 34.07], [1.48, 11.82, 34.3], [1.47, 5.93, 34.3], [0.37, 4.4, 33.68], [0.23, 10.58, 33.37], [0.23, 7.18, 33.37], [2.53, 11.48, 32.62], [2.51, 6.28, 32.61], [2.38, 8.87, 31.77], [4.51, 13.31, 31.64], [1.1, 7.32, 31.59], [1.13, 10.4, 31.63], [5.84, 8.88, 31.19], [0.23, 6.01, 30.63], [0.39, 11.7, 30.55], [2.57, 2.78, 48.76], [2.58, 14.97, 48.76], [3.12, 17.8, 48.0], [4.29, 13.33, 47.67], [1.88, 16.28, 47.67], [1.87, 1.47, 47.67], [0.58, 17.8, 47.69], [0.42, 15.22, 46.7], [0.42, 2.53, 46.7], [2.71, 16.1, 45.9], [2.71, 1.66, 45.9], [2.55, 13.34, 45.65], [4.62, 17.8, 45.28], [1.43, 2.89, 45.01], [1.43, 14.86, 45.01], [0.25, 13.34, 44.47], [0.3, 1.64, 43.97], [0.3, 16.11, 43.97], [2.56, 2.73, 43.35], [2.56, 15.03, 43.35], [2.56, 17.8, 42.96], [4.41, 13.34, 42.32], [1.43, 16.3, 42.32], [1.43, 1.45, 42.32], [0.3, 17.8, 41.68], [0.3, 15.02, 41.29], [0.3, 2.73, 41.3], [2.56, 16.12, 40.68], [2.56, 1.63, 40.68], [2.56, 13.34, 40.29], [4.41, 17.8, 39.65], [1.43, 2.91, 39.65], [1.43, 14.85, 39.65], [0.3, 13.34, 39.01], [0.3, 1.63, 38.62], [0.3, 16.12, 38.62], [2.56, 2.73, 38.01], [2.56, 15.03, 38.01], [2.56, 17.8, 37.62], [4.41, 13.34, 36.98], [1.43, 16.3, 36.98], [1.43, 1.45, 36.98], [0.3, 17.8, 36.34], [0.39, 14.95, 35.97], [0.38, 2.77, 35.95], [2.61, 16.11, 35.36], [2.61, 1.65, 35.36], [2.67, 13.31, 34.85], [4.32, 17.83, 34.13], [1.5, 2.89, 34.29], [1.51, 14.84, 34.33], [0.38, 13.34, 33.64], [0.35, 1.58, 33.36], [0.3, 16.14, 33.43], [2.59, 2.6, 32.63], [2.59, 15.16, 32.67], [2.52, 17.8, 31.89], [4.43, 4.48, 31.83], [1.22, 16.32, 31.71], [1.23, 1.49, 31.58], [0.05, 17.8, 31.14], [0.45, 14.94, 30.71], [0.24, 2.89, 30.8]], "largest_force_eV_per_A": 0.056}, "notes_on_the_results": {"known_limit": "Our DFT code often warns that a k-mesh, which is shifted off Γ, lacks the crystal's symmetry. For 107 bulk crystals with that warning, the HSE06 gaps were within 0.1 eV of VASP's. Its effect on the slabs is untested. ", "warnings": ["Cu₂ZnSiTe₄'s bare levels, and so the dipole, are those of its partly filled plane, and may be far from a real surface's. So may the line-up, where the crystals hardly bond.", "In the slab of BaSb₂O₆, the elements' potentials have shifted from the bulk's by amounts that differ by 0.34 eV, and their mean places its edges.", "Alone, the slab of Cu₂ZnSiTe₄ has rearranged, moving an atom of Cu by 1.2 Å, much as in the joined cell. Its bare levels are that slab's, and the work is measured against it."]}, "run_times": ["structure search with the learned potential PET-MAD and D3 (222 atoms): 686 s on 16 vCPUs (AMD EPYC).", "r²SCAN+rVV10 potentials and edges of a bulk crystal in our DFT code, 2 runs (8 to 9 atoms): 5 to 8 s each on 16 vCPUs (AMD EPYC).", "HSE06 band edges of a bulk crystal in our DFT code, 2 runs (8 to 9 atoms): 8 to 17 s each on 16 vCPUs (AMD EPYC).", "r²SCAN+rVV10 relaxation of a slab in our DFT code, 3 runs (96 to 222 atoms): 165 to 2,744 s each on 16 vCPUs (AMD EPYC).", "r²SCAN+rVV10 single point of a slab in our DFT code, 3 runs (96 to 222 atoms): 86 to 724 s each on 16 vCPUs (AMD EPYC, Intel Xeon)."]}